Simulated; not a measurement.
{"series": "Adsorption of the compounds MF3 on bare MgO(100)", "what_changes": "the central atom M", "about": "These values are gathered from the members' own records, and the series may have further members that aren't given here. A pair of members is compared in the methods that have both. The methods disagree on it if two put it in opposite orders, each by more than any stated margin, and it's otherwise too close to tell if one is within that margin. Signs are counted likewise. A percentage is null where the mean size is within the margin. Agreement between methods doesn't show that they're right.", "quantities": [{"quantity": "adsorption energy, in eV", "methods_and_checks": ["Plane-wave PAW DFT, with one adsorbate in a periodic slab's cell. A learned potential proposed the poses, r²SCAN+rVV10 relaxed the best, and the other functionals took its lowest structure, which they relaxed again on metals and left as it was elsewhere, so another form may be lower in them. Each value is for the lowest structure found in which the adsorbate stays whole, counted from the clean slab and the free adsorbate, and is negative for binding. A member that reacted in every start, or in effect in its lowest structure, is missing. Reactions weren't searched for and no barrier was calculated, so a member with no remark on a lower product may be only metastable too. Members can also differ in their cell, as each one's coverage shows, and unlike surfaces in their slab's thickness and in how fully they're ended."], "members": [{"member": "BF3", "note": "0.7 per nm²; B bonded to the surface's O at 1.46 Å; its class is unchecked against measurements", "r²SCAN+rVV10": -2.31, "rev-vdW-DF2": -1.95, "RPBE-D3": -1.8, "HSE06-D3": -2.29, "ωB97M-V": -2.25}, {"member": "NF3", "note": "0.7 per nm²; N bonded to the surface's Mg at 2.49 Å; the search also met a lower product of a reaction, at -1.66 eV in r²SCAN+rVV10; its class is unchecked against measurements", "r²SCAN+rVV10": -0.33, "rev-vdW-DF2": -0.22, "RPBE-D3": -0.19, "HSE06-D3": -0.29, "ωB97M-V": -0.31}, {"member": "ClF3", "note": "0.7 per nm²; F bonded to the surface's Mg at 2.05 Å; the search also met a lower product of a reaction, at -1.96 eV in r²SCAN+rVV10; its class is unchecked against measurements", "r²SCAN+rVV10": -1.93, "rev-vdW-DF2": -1.82, "RPBE-D3": -1.65, "HSE06-D3": -1.62, "ωB97M-V": -1.31}], "agreement": {"margin": 0.05, "all methods": {"on_each_member's_sign": {"agree": 3, "disagree": 0}, "on_each_pair's_order": {"agree": 3, "disagree": 0}}, "rev-vdW-DF2 against r²SCAN+rVV10": {"on_each_member's_sign": {"agree": 3, "disagree": 0}, "on_each_pair's_order": {"agree": 3, "disagree": 0}, "mean_difference": 0.193, "mean_absolute_difference_as_percent_of_the_mean_size": 12.7, "mean_absolute_difference_in_changes_between_members_as_percent_of_their_mean_size": 12.6}, "RPBE-D3 against r²SCAN+rVV10": {"on_each_member's_sign": {"agree": 3, "disagree": 0}, "on_each_pair's_order": {"agree": 3, "disagree": 0}, "mean_difference": 0.31, "mean_absolute_difference_as_percent_of_the_mean_size": 20.4, "mean_absolute_difference_in_changes_between_members_as_percent_of_their_mean_size": 18.7}, "HSE06-D3 against r²SCAN+rVV10": {"on_each_member's_sign": {"agree": 3, "disagree": 0}, "on_each_pair's_order": {"agree": 3, "disagree": 0}, "mean_difference": 0.123, "mean_absolute_difference_as_percent_of_the_mean_size": 8.1, "mean_absolute_difference_in_changes_between_members_as_percent_of_their_mean_size": 14.6}, "ωB97M-V against r²SCAN+rVV10": {"on_each_member's_sign": {"agree": 3, "disagree": 0}, "on_each_pair's_order": {"agree": 3, "disagree": 0}, "mean_difference": 0.233, "mean_absolute_difference_as_percent_of_the_mean_size": 15.3, "mean_absolute_difference_in_changes_between_members_as_percent_of_their_mean_size": 30.3}}}]}